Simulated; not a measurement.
{"formula": "Rh4Pt2In2B", "space_group": "I4/mmm", "property": "plasma frequency and Fermi velocity", "method": {"name": "r²SCAN", "program": "The DFT code and BoltzTraP2 26.3.1", "known_error": "In our tests on 28 metals, its plasma frequencies missed the measured ones by 13% in the median and were mostly too high, most of all in the magnets Fe and FeSn, at 1.7 and 2.6 times the measured."}, "notes": ["BoltzTraP2 interpolated the bands from 349 irreducible k-points. The sums over the Fermi surface are at 300 K, without spin–orbit coupling. The plasma frequency is Drude's, unscreened. All electrons are taken to have one mean free path λ, which isn't calculated. Correlations that make electrons heavier are left out."], "values": {"plasma_frequency_eV": 4.4, "rms_fermi_velocity_1e5_m_per_s": 3.67, "resistivity_times_mean_free_path_1e-16_ohm_m2": 9.98, "lowest_plasma_frequency_eV": 4.23, "highest_plasma_frequency_eV": 4.73, "resistivity_times_mean_free_path_along_best_axis_1e-16_ohm_m2": 9.06, "resistivity_times_mean_free_path_along_worst_axis_1e-16_ohm_m2": 10.5}, "structure": {"cell": {"a": 5.749, "c": 7.972}, "sites": [["Rh", "8h", 0.2545, 0.2545, 0], ["Pt", "4e", 0, 0, 0.261], ["In", "4d", 0, 0.5, 0.25], ["B", "2a", 0, 0, 0]], "relaxed_in": "r²SCAN", "starting_structure": "a guess, made by putting other elements into another crystal's structure, and relaxing or resizing it with learned potentials"}, "ground_state": {"method": "r²SCAN", "program": "dft", "energy_above_hull_meV_per_atom": 0, "magnetic_order": "none"}, "notes_on_the_results": {"notes": ["The plasma frequency is 4.23 eV in the ab plane and 4.73 along c, with a root mean square of 4.40. On their own k-mesh, these sums have 0.81 states per eV and atom at the Fermi level.", "The resistivity times λ is 10.5 × 10⁻¹⁶ Ω m² in the ab plane and 9.06 along c, with a harmonic mean of 9.98."]}, "run_times": {"this_property": ["r²SCAN single point with band energies, 2 runs (9 atoms, 7×7×7 k-mesh): 13 s (bands at 59 k-points) and 20 s (bands at 150 k-points) on 4 vCPUs (AMD EPYC).", "r²SCAN single point with band energies, 3 runs (9 atoms, 7×7×7 k-mesh): from 11 s (bands at 320 k-points) to 15 s (bands at 349 k-points) on 16 vCPUs (AMD EPYC), summing to 38 s.", "BoltzTraP2, band interpolation and Boltzmann transport, 3 runs (9 atoms, 8 bands): from 4 s (150 irreducible k-points) to 5 s (349 irreducible k-points) on 4 vCPUs (Intel Xeon), summing to 14 s.", "Together these used 13 vCPU-minutes."]}}